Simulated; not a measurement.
{"material": "I4/m Nb₅Se₄(110) on R-3m BaSiF₆(10-10)", "family": "metals on semiconductors and insulators", "design": {"substrate": "BaSiF6", "film": "Nb5Se4", "fit": 1}, "method": "One abrupt interface between two stoichiometric slabs in vacuum, at 0 K, with the film strained to the substrate. Indices are on the axes of each space group's standard setting. Each crystal was relaxed beforehand in r²SCAN+rVV10 in VASP. The learned potential PET-MAD ranked its faces and endings, and with D3 chose the arrangement, and but for magnetic metals and some other magnets set the film's thinning and inner displacements and each slab's far face, which DFT holds as they are. r²SCAN+rVV10 in our DFT code (PAW, 480 eV, dipole correction) relaxed up to 6 Å on each side of the interface, and the same atoms of each slab alone, for up to three pairs of endings. The values are those of the pair with the highest work of separation less the cost of its two cuts, which is the potential's less what the bare slabs gain in DFT. Band edges are those of the unstrained bulk crystals in HSE06, plus any spin–orbit shift from r²SCAN in VASP, lined up by the atoms' potentials in each slab's middle, and followed to the interface along any field there.", "check_against_measurements": {"summary": "The barriers were compared with published measurements on 249 pairs, whatever face was measured and with a pair's two barriers related by its measured gap, and were 0.45 eV off for electrons and 0.53 for holes (root mean square), with the largest misses on wide gaps. Their differences between two substrates under one metal beat predicting none, though for electrons only narrowly without the gaps of over 5 eV, but those between two metals on one substrate didn't: they were 0.44 eV off against 0.38, though 70% of those measured at 0.2 eV or more had the right sign. The works were compared with those of 62 pairs, mostly from liquid drops on ceramics or glass and then raised by 28% (the median by which the solid metals' calculated surface energies exceed their liquids' measured surface tensions), and were 0.76 J/m² too high on average, most of all on nitrides, SiC and diamond, and their differences were worse than predicting none (1.04 against 0.54 J/m²). The dipole is unchecked. Where two metals' barriers were calculated to differ by 0.65 eV or more, the measured difference was typically a third of that, so a ranking of metals is the calculation's, and may not hold in real contacts. The 25 electron barriers that were calculated at 0.6 eV or less, with 1.5 eV or more for holes, were 0.5 eV too low on average. About a fifth of the library was added after this comparison: most of its magnets, ordered alloys and semimetals, every crystal of over 24 atoms, and those with Pr, Nd or a noble gas. Eleven electron barriers with those metals, seven of them Cr's, were then 0.77 eV off, or 0.43 without Cr on BN, which was 2.2 eV too low. Three more were stopped unfinished.", "properties": {"electron barrier": {"bar": "missed, with an error in a change of substrate of 0.63 eV, against a bar of 0.40 and 1.31 for predicting no change", "least_change_taken_as_resolved": "0.65 eV"}, "hole barrier": {"bar": "missed, with an error in a change of substrate of 0.80 eV, against a bar of 0.40 and 1.71 for predicting no change", "least_change_taken_as_resolved": "0.8 eV"}}, "failed": {"a barrier's change between two metals on one substrate": "an error of 0.44 eV, against a bar of 0.40 and 0.38 for predicting no change", "work of separation": "an error in a change of 1.04 J/m², against a bar of 0.45 and 0.54 for predicting no change"}}, "known_limit": "Against measurements of liquid metals on crystals with a gap, this method's works of separation did worse than predicting no change. They are those of ideal, clean faces, and can be many times the measured ones, above all on diamond, SiC and nitrides.", "warnings": ["Nothing tests how far the two crystals would react in time, or whether this interface could be grown. Other faces, endings or oxygen contents can give very different values."], "substrate": {"formula": "BaSiF6", "space_group": "R-3m", "lattice_lengths_A": [7.131, 7.131, 6.939], "face": "(10-10)", "cells_in_the_ending": 1, "outer_planes_before_relaxing": "F, F₂ at 0.7 Å, BaSi at 1.4 Å, F₃ at 2.1 Å", "on_the_relaxed_bare_face": "each element's outermost atom lies at a depth of 0.0 Å for F, 1.3 Å for Si and 1.4 Å for Ba", "hse06_gap_eV": 10.32, "r2scan_rvv10_gap_without_spin_orbit_coupling_eV": 8.84, "spin_orbit_coupling_included": true, "bare_ionisation_energy_eV": 10.52, "bare_electron_affinity_eV": 0.21}, "film": {"formula": "Nb5Se4", "space_group": "I4/m", "lattice_lengths_A": [9.904, 9.904, 3.444], "face": "(110)", "cells_in_the_ending": 1, "outer_planes_before_relaxing": "NbSe, Se at 0.8 Å, Nb at 1.9 Å, Nb at 2.4 Å", "on_the_relaxed_bare_face": "each element's outermost atom lies at a depth of 0.0 Å for Se and 0.5 Å for Nb", "note": "The lattice lengths are the unstrained crystal's, and the bare levels the strained film's.", "bare_work_function_eV": 3.73}, "fit": "4 cells of Nb₅Se₄(110) on 2 of BaSiF₆(10-10), with [001] along [0001], in 99.0 Å² and 216 atoms; the film is strained by +1.8% and +0.7% in the plane and −0.8% along its normal", "values": {"electron_barrier_eV": 3.07, "hole_barrier_eV": 7.25, "work_of_separation_J_per_m2": 0.36, "shortest_distance_across_A": 2.35, "interface_dipole_eV": 0.46}, "standard_errors": {}, "definitions": {"electron_barrier_eV": "The substrate's conduction edge less the Fermi level.", "hole_barrier_eV": "The Fermi level less the substrate's valence edge.", "work_of_separation_J_per_m2": "The energy to part the interface into two relaxed slabs, with the film still strained.", "shortest_distance_across_A": "The shortest distance between an atom of the substrate and one of the film.", "interface_dipole_eV": "How far joining raises the film's levels against the substrate's, from where a common vacuum level puts them."}, "search": ["the learned potential PET-MAD, with D3's dispersion, relaxed 32 placings, and has a work of separation of 0.57 J/m² for this one", "BaSiF₆ ends, before relaxing and in one cell of its face, in F, F₂ at 0.7 Å, BaSi at 1.4 Å, F₃ at 2.1 Å", "Nb₅Se₄ ends, before relaxing and in one cell of its face, in NbSe, Se at 0.8 Å, Nb at 1.9 Å, Nb at 2.4 Å"], "other_endings": [], "bonding": "shortest distance across 2.35 Å (Nb–F, the film's atom first); contacts within 1.17 times their covalent radii and 0.7 Å of both atoms' shortest: Nb–F 3.0 per nm² at 2.35–2.52 Å, Se–Ba 1.0 per nm² at 3.83 Å", "structure": {"cell_A": [[6.939, 0.0, 0.0], [0.0, 14.262, 0.0], [0.0, 0.0, 46.08]], "symbols": "F F F Ba Si F F F F F F Ba Si F F F F F F Ba Si F F F F F F Ba Si F F F F F F Ba Si F F F F F F Ba Si F F F F F F Ba Si F F F F F F Ba Si F F F F F F Ba Si F F F F F F Ba Si F F F F F F Ba Si F F F F F F Ba Si F F F F F F Ba Si F F F F F F Ba Si F F F F F F Ba Si F F F F F F Ba Si F F F F F F Ba Si F F F F F F Ba Si F F F Se Nb Se Nb Nb Nb Se Nb Se Se Nb Se Nb Nb Nb Se Nb Se Se Nb Se Nb Nb Nb Se Nb Se Se Nb Se Nb Nb Nb Se Nb Se Se Nb Se Nb Nb Nb Se Nb Se Se Nb Se Nb Nb Nb Se Nb Se Se Nb Se Nb Nb Nb Se Nb Se Se Nb Se Nb Nb Nb Se Nb Se", "substrate_atoms": 144, "positions_from_the_learned_potential_A": [[4.62, 7.13, 6.74], [6.69, 1.18, 7.4], [6.7, 5.97, 7.4], [2.18, 7.13, 8.22], [5.69, 7.13, 8.04], [4.69, 5.93, 8.77], [4.68, 1.2, 8.76], [0.15, 3.57, 8.87], [6.65, 7.14, 9.48], [2.2, 4.74, 9.4], [2.19, 2.39, 9.4], [4.72, 3.57, 10.18], [1.2, 3.57, 10.15], [0.26, 2.37, 10.91], [0.26, 4.76, 10.9], [2.46, 7.13, 10.9], [2.27, 3.57, 11.47], [4.46, 1.18, 11.58], [4.46, 5.95, 11.58], [6.92, 7.13, 12.24], [3.47, 7.13, 12.28], [2.47, 5.94, 12.96], [2.47, 1.19, 12.96], [4.78, 3.57, 12.96], [4.47, 7.13, 13.64], [6.78, 4.75, 13.65], [6.78, 2.38, 13.65], [2.31, 3.57, 14.33], [5.78, 3.57, 14.33], [4.78, 2.38, 15.02], [4.78, 4.75, 15.02], [0.16, 7.13, 15.02], [6.78, 3.57, 15.7], [2.16, 1.19, 15.7], [2.16, 5.94, 15.7], [4.63, 7.13, 16.39], [1.16, 7.13, 16.39], [0.16, 5.94, 17.08], [0.16, 1.19, 17.08], [2.47, 3.57, 17.08], [2.16, 7.13, 17.76], [4.47, 4.75, 17.76], [4.47, 2.38, 17.76], [6.94, 3.57, 18.45], [3.47, 3.57, 18.45], [2.47, 2.38, 19.13], [2.47, 4.75, 19.13], [4.78, 7.13, 19.14], [4.47, 3.57, 19.82], [6.78, 1.19, 19.82], [6.78, 5.94, 19.82], [2.33, 7.13, 20.39], [5.79, 7.13, 20.49], [4.79, 5.95, 21.2], [4.8, 1.18, 21.23], [0.09, 3.61, 21.38], [6.83, 7.11, 21.87], [2.07, 4.83, 22.0], [2.11, 2.42, 21.89], [4.56, 3.6, 22.51], [1.15, 3.56, 22.69], [0.16, 2.35, 23.39], [0.16, 4.69, 23.49], [2.87, 7.21, 23.47], [2.21, 3.54, 23.98], [4.23, 1.28, 24.07], [4.98, 6.12, 23.91], [6.79, 14.23, 24.47], [3.25, 0.02, 24.66], [3.19, 5.87, 25.44], [2.17, 1.09, 25.44], [4.31, 0.07, 26.05], [4.62, 14.26, 6.74], [6.69, 8.31, 7.4], [6.7, 13.1, 7.4], [2.18, 0.0, 8.22], [5.69, 0.0, 8.04], [4.69, 13.06, 8.77], [4.68, 8.33, 8.76], [0.15, 10.7, 8.87], [6.65, 0.01, 9.48], [2.2, 11.87, 9.4], [2.19, 9.52, 9.4], [4.72, 10.7, 10.18], [1.2, 10.7, 10.15], [0.26, 9.5, 10.91], [0.26, 11.89, 10.9], [2.46, 14.26, 10.9], [2.27, 10.7, 11.47], [4.46, 8.31, 11.58], [4.46, 13.08, 11.58], [6.92, 0.0, 12.24], [3.47, 14.26, 12.28], [2.47, 13.07, 12.96], [2.47, 8.32, 12.96], [4.78, 10.7, 12.96], [4.47, 14.26, 13.64], [6.78, 11.88, 13.65], [6.78, 9.51, 13.65], [2.31, 10.7, 14.33], [5.78, 10.7, 14.33], [4.78, 9.51, 15.02], [4.78, 11.88, 15.02], [0.16, 14.26, 15.02], [6.78, 10.7, 15.7], [2.16, 8.32, 15.7], [2.16, 13.07, 15.7], [4.63, 14.26, 16.39], [1.16, 14.26, 16.39], [0.16, 13.07, 17.08], [0.16, 8.32, 17.08], [2.47, 10.7, 17.08], [2.16, 14.26, 17.76], [4.47, 11.88, 17.76], [4.47, 9.51, 17.76], [6.94, 10.7, 18.45], [3.47, 10.7, 18.45], [2.47, 9.51, 19.13], [2.47, 11.88, 19.13], [4.78, 14.26, 19.14], [4.47, 10.7, 19.82], [6.78, 8.32, 19.82], [6.78, 13.07, 19.82], [2.31, 0.0, 20.42], [5.78, 14.26, 20.49], [4.79, 13.08, 21.21], [4.81, 8.3, 21.23], [0.08, 10.7, 21.37], [6.8, 14.25, 21.87], [2.09, 11.87, 21.97], [2.07, 9.46, 21.91], [4.55, 10.69, 22.5], [1.14, 10.66, 22.68], [0.15, 9.48, 23.4], [0.14, 11.83, 23.46], [2.32, 0.05, 23.27], [2.2, 10.59, 23.97], [4.73, 8.51, 24.15], [4.35, 13.15, 23.99], [0.5, 7.1, 24.45], [3.97, 7.15, 24.75], [2.34, 13.05, 25.29], [2.95, 8.14, 25.75], [5.25, 7.22, 25.99], [6.11, 7.22, 39.34], [6.11, 2.1, 38.9], [0.9, 4.07, 38.67], [0.9, 6.35, 37.44], [0.9, 1.48, 36.94], [6.11, 3.81, 36.58], [6.11, 6.21, 35.4], [0.9, 8.17, 34.78], [0.9, 3.1, 34.65], [0.9, 7.11, 32.4], [0.9, 2.03, 32.27], [6.12, 3.97, 31.7], [6.14, 6.34, 30.5], [2.6, 1.6, 30.13], [0.81, 3.87, 29.59], [0.86, 6.23, 28.33], [5.88, 8.09, 28.07], [6.15, 2.83, 27.63], [4.37, 0.09, 39.34], [4.37, 9.23, 38.9], [6.11, 11.2, 38.67], [6.11, 13.48, 37.44], [6.11, 8.61, 36.94], [4.37, 10.94, 36.58], [4.37, 13.34, 35.4], [6.11, 1.04, 34.78], [6.11, 10.23, 34.65], [6.11, 14.24, 32.4], [6.11, 9.16, 32.27], [4.37, 11.11, 31.58], [4.37, 13.54, 30.49], [0.86, 8.63, 30.04], [6.21, 10.95, 29.59], [6.18, 13.35, 28.41], [4.24, 0.95, 28.13], [4.38, 10.22, 27.75], [2.64, 7.22, 39.34], [2.64, 2.1, 38.9], [4.37, 4.07, 38.67], [4.37, 6.35, 37.44], [4.37, 1.48, 36.94], [2.64, 3.81, 36.58], [2.64, 6.21, 35.4], [4.37, 8.17, 34.78], [4.37, 3.1, 34.65], [4.37, 7.11, 32.4], [4.37, 2.03, 32.27], [2.64, 3.98, 31.59], [2.57, 6.4, 30.49], [6.17, 1.51, 30.05], [4.5, 3.74, 29.61], [4.34, 6.05, 28.53], [2.77, 8.12, 28.09], [2.66, 3.09, 27.77], [0.9, 0.09, 39.34], [0.9, 9.23, 38.9], [2.64, 11.2, 38.67], [2.64, 13.48, 37.44], [2.64, 8.61, 36.94], [0.9, 10.94, 36.58], [0.9, 13.34, 35.4], [2.64, 1.04, 34.78], [2.64, 10.23, 34.65], [2.64, 14.24, 32.4], [2.64, 9.16, 32.27], [0.9, 11.1, 31.69], [0.92, 13.47, 30.5], [4.38, 8.71, 30.12], [2.52, 10.87, 29.59], [2.63, 13.16, 28.45], [1.14, 0.98, 28.06], [0.85, 9.97, 27.62]], "relaxed_positions_A": [[4.62, 7.13, 6.74], [6.69, 1.18, 7.4], [6.7, 5.97, 7.4], [2.18, 7.13, 8.22], [5.69, 7.13, 8.04], [4.69, 5.93, 8.77], [4.68, 1.2, 8.76], [0.15, 3.57, 8.87], [6.65, 7.14, 9.48], [2.2, 4.74, 9.4], [2.19, 2.39, 9.4], [4.72, 3.57, 10.18], [1.2, 3.57, 10.15], [0.26, 2.37, 10.91], [0.26, 4.76, 10.9], [2.46, 7.13, 10.9], [2.27, 3.57, 11.47], [4.46, 1.18, 11.58], [4.46, 5.95, 11.58], [6.92, 7.13, 12.24], [3.47, 7.13, 12.28], [2.47, 5.94, 12.96], [2.47, 1.19, 12.96], [4.78, 3.57, 12.96], [4.47, 7.13, 13.64], [6.78, 4.75, 13.65], [6.78, 2.38, 13.65], [2.31, 3.57, 14.33], [5.78, 3.57, 14.33], [4.78, 2.38, 15.02], [4.78, 4.75, 15.02], [0.16, 7.13, 15.02], [6.78, 3.57, 15.7], [2.16, 1.19, 15.7], [2.16, 5.94, 15.7], [4.63, 7.13, 16.39], [1.16, 7.13, 16.39], [0.16, 5.94, 17.08], [0.16, 1.19, 17.08], [2.47, 3.57, 17.08], [2.16, 7.13, 17.76], [4.47, 4.75, 17.76], [4.47, 2.38, 17.76], [6.94, 3.57, 18.45], [3.47, 3.57, 18.45], [2.47, 2.38, 19.13], [2.47, 4.75, 19.13], [4.78, 7.13, 19.14], [4.47, 3.57, 19.82], [6.78, 1.19, 19.82], [6.78, 5.94, 19.82], [2.33, 7.13, 20.5], [5.79, 7.13, 20.51], [4.79, 5.93, 21.15], [4.79, 1.19, 21.18], [0.09, 3.59, 21.32], [6.81, 7.11, 21.87], [2.09, 4.79, 21.92], [2.1, 2.4, 21.83], [4.58, 3.6, 22.59], [1.15, 3.55, 22.64], [0.16, 2.34, 23.32], [0.17, 4.7, 23.43], [2.78, 7.23, 23.33], [2.21, 3.51, 23.92], [4.34, 1.25, 23.96], [4.89, 6.1, 23.8], [6.87, 14.22, 24.6], [3.34, 0.01, 24.57], [3.04, 5.84, 25.26], [2.27, 1.1, 25.28], [4.35, 0.06, 25.95], [4.62, 14.26, 6.74], [6.69, 8.31, 7.4], [6.7, 13.1, 7.4], [2.18, 0.0, 8.22], [5.69, 0.0, 8.04], [4.69, 13.06, 8.77], [4.68, 8.33, 8.76], [0.15, 10.7, 8.87], [6.65, 0.01, 9.48], [2.2, 11.87, 9.4], [2.19, 9.52, 9.4], [4.72, 10.7, 10.18], [1.2, 10.7, 10.15], [0.26, 9.5, 10.91], [0.26, 11.89, 10.9], [2.46, 14.26, 10.9], [2.27, 10.7, 11.47], [4.46, 8.31, 11.58], [4.46, 13.08, 11.58], [6.92, 0.0, 12.24], [3.47, 14.26, 12.28], [2.47, 13.07, 12.96], [2.47, 8.32, 12.96], [4.78, 10.7, 12.96], [4.47, 14.26, 13.64], [6.78, 11.88, 13.65], [6.78, 9.51, 13.65], [2.31, 10.7, 14.33], [5.78, 10.7, 14.33], [4.78, 9.51, 15.02], [4.78, 11.88, 15.02], [0.16, 14.26, 15.02], [6.78, 10.7, 15.7], [2.16, 8.32, 15.7], [2.16, 13.07, 15.7], [4.63, 14.26, 16.39], [1.16, 14.26, 16.39], [0.16, 13.07, 17.08], [0.16, 8.32, 17.08], [2.47, 10.7, 17.08], [2.16, 14.26, 17.76], [4.47, 11.88, 17.76], [4.47, 9.51, 17.76], [6.94, 10.7, 18.45], [3.47, 10.7, 18.45], [2.47, 9.51, 19.13], [2.47, 11.88, 19.13], [4.78, 14.26, 19.14], [4.47, 10.7, 19.82], [6.78, 8.32, 19.82], [6.78, 13.07, 19.82], [2.31, -0.0, 20.5], [5.78, 14.26, 20.5], [4.78, 13.07, 21.17], [4.81, 8.31, 21.19], [0.08, 10.69, 21.31], [6.78, 14.25, 21.87], [2.09, 11.88, 21.92], [2.09, 9.48, 21.83], [4.58, 10.7, 22.57], [1.15, 10.66, 22.63], [0.18, 9.46, 23.33], [0.15, 11.81, 23.41], [2.42, 0.03, 23.15], [2.21, 10.59, 23.91], [4.68, 8.48, 24.01], [4.44, 13.13, 23.92], [0.46, 7.09, 24.61], [3.88, 7.14, 24.65], [2.4, 13.03, 25.15], [2.86, 8.15, 25.58], [5.08, 7.16, 25.88], [6.06, 7.27, 39.35], [6.06, 2.14, 38.91], [0.85, 4.11, 38.68], [0.85, 6.39, 37.45], [0.85, 1.52, 36.95], [6.06, 3.85, 36.6], [6.06, 6.25, 35.42], [0.85, 8.21, 34.8], [0.85, 3.14, 34.66], [0.85, 7.15, 32.42], [0.85, 2.07, 32.28], [6.06, 4.03, 31.64], [6.07, 6.44, 30.47], [2.58, 1.67, 30.14], [0.78, 3.87, 29.57], [0.81, 6.22, 28.32], [5.85, 8.13, 28.08], [6.1, 2.85, 27.58], [4.32, 0.13, 39.35], [4.32, 9.27, 38.91], [6.06, 11.24, 38.68], [6.06, 13.52, 37.45], [6.06, 8.65, 36.95], [4.32, 10.98, 36.6], [4.32, 13.38, 35.42], [6.06, 1.08, 34.8], [6.06, 10.27, 34.66], [6.06, 14.28, 32.42], [6.06, 9.2, 32.28], [4.32, 11.17, 31.55], [4.27, 13.61, 30.45], [0.84, 8.72, 30.07], [6.13, 10.97, 29.56], [6.11, 13.34, 28.41], [4.21, 0.98, 28.12], [4.32, 10.22, 27.65], [2.59, 7.27, 39.35], [2.59, 2.14, 38.91], [4.32, 4.11, 38.68], [4.32, 6.39, 37.45], [4.32, 1.52, 36.95], [2.59, 3.85, 36.6], [2.59, 6.25, 35.42], [4.32, 8.21, 34.8], [4.32, 3.14, 34.66], [4.32, 7.15, 32.42], [4.32, 2.07, 32.28], [2.59, 4.05, 31.57], [2.55, 6.48, 30.47], [6.09, 1.59, 30.08], [4.42, 3.79, 29.59], [4.29, 6.08, 28.47], [2.71, 8.16, 28.08], [2.62, 3.08, 27.71], [0.85, 0.13, 39.35], [0.85, 9.27, 38.91], [2.59, 11.24, 38.68], [2.59, 13.52, 37.45], [2.59, 8.65, 36.95], [0.85, 10.98, 36.6], [0.85, 13.38, 35.42], [2.59, 1.08, 34.8], [2.59, 10.27, 34.66], [2.59, 14.28, 32.42], [2.59, 9.2, 32.28], [0.86, 11.16, 31.62], [0.92, 13.58, 30.45], [4.32, 8.78, 30.12], [2.51, 10.91, 29.57], [2.57, 13.18, 28.34], [1.08, 1.01, 28.1], [0.8, 10.0, 27.57]], "largest_force_eV_per_A": 0.152}, "run_times": ["structure search with the learned potential PET-MAD and D3 (216 atoms): 730 s on 16 vCPUs (Intel Xeon).", "r²SCAN+rVV10 potentials and edges of a bulk crystal in our DFT code (8 atoms): 7 s on 16 vCPUs (Intel Xeon).", "HSE06 band edges of a bulk crystal in our DFT code (8 atoms): 8 s on 16 vCPUs (AMD EPYC).", "r²SCAN+rVV10 relaxation of a slab in our DFT code, 3 runs (72 to 216 atoms): 129 to 1,103 s each on 16 vCPUs (AMD EPYC).", "r²SCAN+rVV10 single point of a slab in our DFT code (216 atoms): 366 s on 60 vCPUs (Intel Xeon).", "r²SCAN+rVV10 single point of a slab in our DFT code, 2 runs (72 to 144 atoms): 90 to 170 s each on 16 vCPUs (AMD EPYC, Intel Xeon)."]}